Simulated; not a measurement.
{"material": "amorphous Ge₃₈Te₄₄S₁₈", "family": "chalcogenide glasses", "design": {"Ge": 38, "As": 0, "Sb": 0, "Si": 0, "Ga": 0, "chalcogens": {"Te": 71, "S": 29}}, "nominal_atomic_percent": {"Ge": 38, "Te": 44.02, "S": 17.98}, "method": "One small cell of this glass, which a learned potential quenched from the melt. r²SCAN-D3 in the DFT code relaxed the atoms without spin, in a cell whose volume the potential had set, and HSE06 was run on the result. A gap lies between a cell's highest filled and lowest empty levels at Γ. The gap without tail states leaves about four orbitals per hundred atoms out of each band. The formation energy is from the elements' crystals, with no correction. The quench is many orders of magnitude faster than any real melt's, and the glass has no hydrogen or pores, so a deposited film may be denser or lighter. This composition may crystallise or unmix when it is really melted. In tests r²SCAN-D3 lowered the potential's resting cells by 20 to 75 meV/atom, so the potential's structures are approximate.", "check_against_measurements": "None of these values has been checked against measurements.", "atoms_in_the_cell": {"Ge": 30, "S": 14, "Te": 35}, "shows_crystalline_order": false, "formation_energy_ev_per_atom": -0.04, "r2scan_gap_ev": 0.638, "r2scan_gap_without_tail_states_ev": 1.088, "hse06_gap_ev": 0.963, "hse06_gap_without_tail_states_ev": 1.446, "relaxation": {"converged": true, "steps": 11, "energy_change_ev": -2.667, "largest_force_left_ev_per_angstrom": 0.057}, "structure_from_the_learned_potential": {"cubic_cell_side_angstrom": 13.529, "positions_angstrom": {"Ge": [[7.408, 3.977, 10.208], [11.125, 10.006, 0.737], [10.897, 2.516, 2.682], [3.867, 0.999, 5.855], [1.764, 5.246, 4.367], [8.95, 4.559, 5.542], [4.536, 13.11, 2.745], [1.39, 10.931, 2.177], [0.292, 11.904, 10.5], [2.739, 5.047, 0.453], [12.857, 3.151, 10.581], [4.862, 1.403, 1.059], [3.783, 3.301, 8.921], [7.123, 6.786, 7.267], [0.921, 9.483, 10.343], [1.199, 8.134, 12.441], [1.074, 8.372, 6.569], [11.347, 10.828, 8.513], [7.488, 9.457, 12.623], [9.892, 3.435, 9.087], [3.865, 10.275, 0.075], [7.773, 10.933, 2.964], [0.817, 8.132, 2.496], [8.41, 13.356, 12.828], [12.427, 10.406, 4.83], [10.021, 1.914, 12.427], [1.623, 2.235, 3.084], [3.846, 6.343, 10.193], [10.088, 11.074, 10.673], [7.229, 2.153, 3.713]], "S": [[3.198, 3.523, 4.161], [6.115, 3.041, 1.859], [13.02, 8.414, 0.407], [12.878, 12.471, 8.549], [3.397, 5.344, 8.146], [9.311, 9.044, 11.361], [2.034, 11.597, 0.05], [8.376, 12.496, 10.65], [8.115, 11.098, 0.555], [0.904, 10.595, 5.813], [5.784, 0.275, 4.505], [3.095, 8.146, 0.173], [11.763, 4.709, 9.283], [10.852, 1.622, 10.28]], "Te": [[12.288, 7.88, 4.281], [5.957, 8.948, 6.369], [2.117, 13.185, 3.776], [8.767, 4.188, 12.502], [12.434, 8.448, 8.948], [4.955, 10.507, 2.55], [1.469, 1.9, 8.861], [12.151, 2.365, 0.392], [2.16, 0.147, 10.914], [9.171, 0.541, 2.609], [5.331, 10.352, 11.424], [11.899, 12.025, 12.392], [2.391, 2.238, 0.448], [12.779, 2.3, 4.636], [0.494, 5.344, 2.041], [2.922, 8.978, 8.772], [10.273, 11.057, 6.146], [6.849, 6.644, 9.895], [6.248, 4.773, 5.74], [5.856, 2.281, 7.598], [12.319, 11.777, 2.533], [9.69, 4.806, 3.015], [6.353, 7.162, 2.615], [3.587, 12.081, 7.092], [1.287, 5.609, 11.679], [13.506, 4.623, 6.145], [7.305, 10.319, 8.316], [5.845, 0.552, 12.36], [9.757, 2.337, 6.675], [8.761, 8.397, 3.133], [3.047, 7.477, 4.73], [5.762, 12.761, 8.546], [4.742, 3.742, 11.337], [6.81, 7.036, 13.428], [9.705, 6.667, 6.899]]}}, "structure_relaxed_by_dft": {"cubic_cell_side_angstrom": 13.529, "positions_angstrom": {"Ge": [[7.238, 3.953, 10.245], [11.282, 9.998, 0.833], [10.662, 2.595, 2.403], [3.93, 1.132, 5.921], [1.685, 5.178, 4.422], [9.087, 4.807, 5.31], [4.634, 13.182, 2.844], [1.567, 10.93, 2.429], [0.399, 11.685, 10.722], [2.82, 4.951, 0.604], [13.002, 2.992, 10.636], [4.885, 1.342, 0.982], [3.717, 3.272, 9.225], [7.155, 6.897, 7.128], [0.98, 9.302, 10.375], [1.259, 8.088, 12.529], [0.903, 8.163, 6.699], [11.407, 10.736, 8.689], [7.384, 9.298, 12.474], [10.181, 3.849, 9.154], [4.05, 10.256, 0.115], [7.833, 10.832, 2.708], [0.636, 8.079, 2.433], [8.419, 13.378, 12.914], [12.343, 10.312, 4.865], [9.899, 2.097, 12.208], [1.459, 2.282, 3.016], [3.791, 6.405, 10.304], [10.035, 11.055, 10.741], [7.177, 2.336, 3.64]], "S": [[3.123, 3.532, 3.979], [6.002, 3.067, 1.776], [12.9, 8.311, 0.293], [12.996, 12.295, 8.801], [3.036, 5.196, 8.407], [9.313, 8.987, 11.32], [2.203, 11.607, 0.256], [8.447, 12.563, 10.668], [8.089, 10.87, 0.392], [0.768, 10.405, 5.885], [5.898, 0.492, 4.539], [3.028, 8.154, 0.369], [12.32, 4.699, 9.276], [11.004, 1.732, 10.122]], "Te": [[11.868, 7.957, 3.955], [5.92, 9.142, 6.48], [2.177, 13.303, 3.868], [9.197, 4.64, 12.006], [12.29, 8.364, 9.385], [5.066, 10.491, 2.744], [1.644, 1.596, 8.89], [12.085, 2.539, 0.228], [2.344, 13.379, 10.972], [9.068, 0.544, 2.717], [5.349, 10.203, 11.085], [11.841, 12.019, 12.486], [2.343, 2.152, 0.482], [12.407, 2.235, 4.578], [0.481, 5.316, 2.105], [2.801, 8.874, 8.585], [10.355, 11.18, 6.364], [6.715, 6.595, 9.701], [6.488, 5.118, 5.329], [5.704, 2.386, 7.749], [12.454, 11.85, 2.627], [9.658, 4.998, 2.759], [6.002, 7.188, 2.371], [3.983, 12.181, 6.97], [1.2, 5.543, 12.001], [13.392, 4.364, 6.147], [7.096, 10.25, 8.68], [5.79, 0.365, 12.304], [10.002, 2.565, 6.337], [8.494, 8.175, 3.096], [2.914, 7.355, 4.922], [6.223, 13.089, 8.314], [4.714, 3.925, 11.558], [6.661, 6.892, 13.208], [9.765, 6.751, 6.899]]}}, "run_times": ["a learned potential's quench at 0.5 K/ps in LAMMPS, 4 melts to a run, 4 runs (400 atoms): 4,621 to 7,489 s each on 4 vCPUs (AMD EPYC, Intel Xeon).", "a learned potential's quench of 6 small cells in LAMMPS (79 atoms): 205 s on 4 vCPUs (AMD EPYC).", "r²SCAN-D3 relaxation, 6 runs (79 to 82 atoms): 71 to 579 s each on 16 vCPUs (AMD EPYC, Intel Xeon).", "r²SCAN-D3 single point, 6 runs (79 to 82 atoms): 11 to 15 s each on 16 vCPUs (AMD EPYC, Intel Xeon).", "HSE06 single point, 6 runs (79 to 82 atoms): 32 to 46 s each on 16 vCPUs (AMD EPYC)."]}